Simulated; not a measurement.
{"property": "ideal shear strength", "host": "Rh", "host_structure": "fcc", "load": "shear on (0 0 1) along [1 1 0]", "series": ["Ideal strengths of fcc Rh", "The ideal strength of fcc crystals in shear on (0 0 1) along [1 1 0]"], "definition": "The crystal's (0 0 1) planes, whose normal is z, are sheared evenly towards [1 1 0], which is x, with its atoms and the other five stresses relaxed. The ideal strength is the first peak of the true stress against the engineering strain, along a path that keeps the cell's periodicity and the symmetry that the load leaves. It is an upper bound for a crystal with no defects, and real ones usually fail far below it.", "method": "r²SCAN, PBEsol and RPBE each relaxed the crystal and followed its own path, in VASP 6.6.1 (a patched build), in a cell of 1 atom with 19,683 k-points and Methfessel–Paxton smearing of 0.16 eV. All values are from plane waves to 600 eV and the PAW dataset Rh_sv_GW. Stresses were corrected for the basis's Pulay stress. An optimiser of ours relaxed whatever the load's symmetry leaves free, until what was left should change the stress by about 1% or 0.02 GPa, though a point, even the peak, can be some 6% high where the crystal is about to give way. The highest point was then nudged, within that symmetry, and relaxed again more tightly. A fall of under 2% or 0.12 GPa isn't counted as a peak. The peak is the highest calculated point, so its strain can be off by half a step, and its stress can be about 2% low. The runs had no spin, and at the highest stress a start from parallel moments found no lower state. r²SCAN's path was tested near its highest stress, and further back if it was unstable there. The test took the phonons by finite displacements (Phonopy), at the 32 wavevectors of a supercell of 32 atoms with 168 k-points, and long waves in every direction from the elastic constants under that stress. It misses instabilities at other wavevectors, and any that has healed by that strain. Wavevectors are in the conventional cell's reciprocal vectors. There is no spin–orbit coupling, zero-point motion or temperature.", "known_errors": "On the cases calculated so far, the main method missed its check against published measurements, most of them taken from abstracts or at second hand: a crystal's lowest limit in shear differed from the stress at an indenter's first pop-in by 38% (1.9 GPa) at the median of 22 crystals, and was the higher in 12, and the order was right in 83% of the pairs whose measurements differ by over 30%. In a sample of cases, a finer k-mesh with less smearing moved most peaks by under 1%, but several metals' by up to 7%. Where a curve pauses, the mesh can also decide whether that pause counts as the first peak, and so change the value severalfold. Single points in a second code, our DFT code, on the same structures gave most peak stresses within 2%, and all over 1 GPa within 6%. A metal's first slope is less certain than its peak. ", "peak_stress_GPa": {"r2SCAN": 23.5, "PBEsol": 25.6, "RPBE": 20.8}, "agreement": "The methods span 4.8 GPa, or 21% of their mean size.", "strain_at_the_peak_percent": {"r2SCAN": 18.6, "PBEsol": 18.7, "RPBE": 18.6}, "how_the_path_ends": {"r2SCAN, PBEsol and RPBE": "The stress passes through a smooth peak."}, "earlier_instability": "In r²SCAN the path becomes unstable at about 12.1% strain and 19.8 GPa, which is 84% of its highest stress, by a soft phonon at q = (0.5, -0.5, 0). Beyond that the crystal would leave this path. It may fail there, or turn into a less symmetric form that carries more, which wasn't followed.", "peak_stress_over_modulus_under_this_load_r2SCAN": 0.118, "unstrained_crystal": {"space_group": "Fm-3m (225)", "conventional_cell_to_which_the_indices_refer": {"r2SCAN": {"a_ang": 3.8}, "PBEsol": {"a_ang": 3.78}, "RPBE": {"a_ang": 3.853}}, "modulus_under_this_load_from_the_elastic_constants_r2SCAN_GPa": 198, "the_same_from_a_parabola_through_the_path's_first_three_points_r2SCAN_GPa": 199, "structure_r2SCAN": {"cell_ang": [[1.344, 1.344, 1.9], [1.344, -1.344, 1.9], [2.687, 0.0, 0.0]], "atoms_ang": ["Rh 0.000 0.000 0.000"]}}, "path_r2SCAN": {"columns": ["strain_percent", "stress_GPa", "energy_meV_per_atom", "volume_change_percent", "strain_along_z_percent", "the_Rh–Rh_bond_that_stretches_most_ang"], "rows": ["0.0 | 0.0 | 0.0 | 0.0 | 0.0 | 2.687", "1.4 | 2.77 | 1.7 | 0.0 | 0.0 | 2.701", "3.5 | 6.84 | 10.3 | 0.1 | 0.2 | 2.723", "7.0 | 13.1 | 40.4 | 0.5 | 0.8 | 2.764", "10.5 | 18.2 | 87.8 | 1.1 | 1.7 | 2.81", "14.0 | 21.6 | 148.1 | 1.9 | 3.0 | 2.86", "17.5 | 23.4 | 216.2 | 2.8 | 4.6 | 2.914", "18.6 | 23.5 | 237.5 | 3.0 | 5.2 | 2.931", "21.0 | 22.9 | 286.8 | 3.7 | 6.7 | 2.972", "24.5 | 20.5 | 352.6 | 4.6 | 9.1 | 3.033"]}, "tests_of_stability_r2SCAN": {"columns": ["strain_percent", "lowest_phonon", "stiffness_of_the_softest_long_wave_GPa"], "rows": ["10.5 | 1.43 THz at q = (0.5, -0.5, 0) | 66.0", "14.0 | 1.52i THz at q = (0.5, -0.5, 0) | 28.0", "17.5 | 3.03i THz at q = (0, 0, 1) | -0.1"]}, "path_PBEsol_strain_percent_and_stress_GPa": "0.0 0.0; 1.4 2.99; 3.5 7.37; 7.0 14.1; 10.5 19.7; 14.0 23.4; 17.5 25.3; 18.7 25.6; 21.0 25.0; 24.5 22.6", "path_RPBE_strain_percent_and_stress_GPa": "0.0 0.0; 1.4 2.45; 3.5 6.05; 7.0 11.6; 10.5 16.1; 14.0 19.1; 17.5 20.7; 18.6 20.8; 21.0 20.3; 24.5 18.3", "at_the_highest_stress_r2SCAN": {"space_group": "C2/m (12)", "stresses_xx_yy_zz_yz_xz_xy_GPa_tension_positive": [0.0, 0.0, -0.01, 0.0, 23.5, 0.0], "bonds_in_the_cell_with_their_lengths_unstrained_and_here_ang": ["2 Rh–Rh: 2.69 to 2.93", "2 Rh–Rh: 2.69 to 2.66", "2 Rh–Rh: 2.69 to 2.59"], "structure": {"cell_ang": [[1.681, 1.331, 1.999], [1.681, -1.331, 1.999], [2.657, 0.0, 0.0]], "atoms_ang": ["Rh 0.000 0.000 0.000"]}}, "run_times": ["r²SCAN relaxation of the crystal, in VASP (1 atoms): 168 s on 16 vCPUs (AMD EPYC).", "r²SCAN relaxations along the path, in VASP, 2 runs (1 atoms): 1,302 to 1,506 s each on 16 vCPUs (AMD EPYC).", "r²SCAN single point at the peak, and a trial of moments, in VASP (1 atoms): 1,074 s on 16 vCPUs (AMD EPYC).", "r²SCAN phonons and stiffness of the unstrained crystal, in VASP (32 atoms): 3,901 s on 32 vCPUs (AMD EPYC).", "r²SCAN phonons and stiffness of the strained crystal, in VASP, 3 runs (32 atoms): 8,057 to 13,555 s each on 32 vCPUs (AMD EPYC, Intel Xeon).", "PBEsol relaxation of the crystal, in VASP (1 atoms): 27 s on 16 vCPUs (AMD EPYC).", "PBEsol relaxations along the path, in VASP (1 atoms): 1,400 s on 16 vCPUs (AMD EPYC).", "RPBE relaxation of the crystal, in VASP (1 atoms): 35 s on 16 vCPUs (AMD EPYC).", "RPBE relaxations along the path, in VASP (1 atoms): 1,174 s on 16 vCPUs (AMD EPYC)."]}